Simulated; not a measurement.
{"series": "Adsorption of SiF4 on β-Si₃N₄(0001)", "what_changes": "how the surface is ended", "about": "These values are gathered from the members' own records, and the series may have further members that aren't given here. A pair of members is compared in the methods that have both. The methods disagree on it if two put it in opposite orders, each by more than any stated margin, and it's otherwise too close to tell if one is within that margin. Signs are counted likewise. A percentage is null where the mean size is within the margin. Agreement between methods doesn't show that they're right.", "quantities": [{"quantity": "adsorption energy, in eV", "methods_and_checks": ["Plane-wave PAW DFT, with one adsorbate in a periodic slab's cell. A learned potential proposed the poses, r²SCAN+rVV10 relaxed the best, and the other functionals took its lowest structure, which they relaxed again on metals and left as it was elsewhere, so another form may be lower in them. Each value is for the lowest structure found in which the adsorbate stays whole, counted from the clean slab and the free adsorbate, and is negative for binding. A member that reacted in every start, or in effect in its lowest structure, is missing. Reactions weren't searched for and no barrier was calculated, so a member with no remark on a lower product may be only metastable too. Members can also differ in their cell, as each one's coverage shows, and unlike surfaces in their slab's thickness and in how fully they're ended."], "members": [{"member": "bare β-Si₃N₄(0001)", "note": "0.7 per nm²; Si bonded to the surface's N at 1.82 Å, with 1 Si–F bond much stretched; counted from a metastable form of the clean slab; the search also met a lower product of a reaction, at -4.08 eV in r²SCAN+rVV10; its class is unchecked against measurements; its own record has a doubt", "r²SCAN+rVV10": -0.96, "rev-vdW-DF2": -0.65, "RPBE-D3": -0.39, "HSE06-D3": -0.95, "ωB97M-V": -0.96}, {"member": "β-Si₃N₄(0001) with 6.0 F and 6.0 NH per nm²", "note": "0.7 per nm²; no bond to the surface; its class is unchecked against measurements", "r²SCAN+rVV10": -0.36, "rev-vdW-DF2": -0.25, "RPBE-D3": -0.27, "HSE06-D3": -0.32, "ωB97M-V": -0.34}, {"member": "β-Si₃N₄(0001) with 6.0 NH₂ and 6.0 NH per nm²", "note": "0.7 per nm²; Si bonded to the surface's N at 1.87 Å, hydrogen-bonded; its class is unchecked against measurements", "r²SCAN+rVV10": -0.8, "rev-vdW-DF2": -0.62, "RPBE-D3": -0.6, "HSE06-D3": -0.77, "ωB97M-V": -0.77}, {"member": "β-Si₃N₄(0001) with 6.0 OH and 6.0 NH per nm²", "note": "0.7 per nm²; no bond to the surface; counted from a metastable form of the clean slab; its class is unchecked against measurements", "r²SCAN+rVV10": -0.4, "rev-vdW-DF2": -0.26, "RPBE-D3": -0.28, "HSE06-D3": -0.34, "ωB97M-V": -0.38}], "agreement": {"margin": 0.05, "all methods": {"on_each_member's_sign": {"agree": 4, "disagree": 0}, "on_each_pair's_order": {"agree": 4, "disagree": 1, "too_close_to_tell": 1}}, "rev-vdW-DF2 against r²SCAN+rVV10": {"on_each_member's_sign": {"agree": 4, "disagree": 0}, "on_each_pair's_order": {"agree": 4, "disagree": 0, "too_close_to_tell": 2}, "mean_difference": 0.185, "mean_absolute_difference_as_percent_of_the_mean_size": 29.4, "mean_absolute_difference_in_changes_between_members_as_percent_of_their_mean_size": 29.1}, "RPBE-D3 against r²SCAN+rVV10": {"on_each_member's_sign": {"agree": 4, "disagree": 0}, "on_each_pair's_order": {"agree": 4, "disagree": 1, "too_close_to_tell": 1}, "mean_difference": 0.245, "mean_absolute_difference_as_percent_of_the_mean_size": 38.9, "mean_absolute_difference_in_changes_between_members_as_percent_of_their_mean_size": 69.1}, "HSE06-D3 against r²SCAN+rVV10": {"on_each_member's_sign": {"agree": 4, "disagree": 0}, "on_each_pair's_order": {"agree": 5, "disagree": 0, "too_close_to_tell": 1}, "mean_difference": 0.035, "mean_absolute_difference_as_percent_of_the_mean_size": 5.6, "mean_absolute_difference_in_changes_between_members_as_percent_of_their_mean_size": 7.3}, "ωB97M-V against r²SCAN+rVV10": {"on_each_member's_sign": {"agree": 4, "disagree": 0}, "on_each_pair's_order": {"agree": 5, "disagree": 0, "too_close_to_tell": 1}, "mean_difference": 0.0175, "mean_absolute_difference_as_percent_of_the_mean_size": 2.8, "mean_absolute_difference_in_changes_between_members_as_percent_of_their_mean_size": 4.1}}}]}